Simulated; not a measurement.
{"formula": "LaGaAl", "space_group": "C2/m", "property": "Bader charges", "method": {"name": "r²SCAN, with Bader's analysis of the density", "program": "our DFT code", "known_error": "In our tests on over 100 crystals, our DFT code's and VASP's mean charges of an element differed by 0.01 e in the median, and by about 0.3 e at most, in perchlorates, where our DFT code's match a calculation with all the electrons."}, "notes": ["A Bader charge is not an oxidation state: in a salt it's usually smaller, and in an alloy it also counts how the atoms share the space.", "Our own script averages the atoms' charges, and gives any maximum of the density on a bond between two like atoms of a non-metal or metalloid to those atoms.", "Electrons between the atoms, as in an electride, count as an atom's unless the density has a maximum there."], "values": {"mean_charges_e": {"La": 1.26, "Ga": -1.57, "Al": 0.31}, "mean_basin_volumes_Å3": {"La": 24.3, "Ga": 28.1, "Al": 17.7}}, "structure": {"cell": {"a": 10.926, "b": 4.377, "c": 7.335, "beta": 126.97}, "sites": [["La", "4i", 0.0571, 0, 0.3271], ["Ga", "4i", 0.3086, 0, 0.2443], ["Al", "4i", 0.3488, 0, 0.9145]], "relaxed_in": "r²SCAN", "starting_structure": "a guess, made by putting other elements into another crystal's structure, and relaxing or resizing it with learned potentials"}, "ground_state": {"method": "r²SCAN", "program": "our DFT code", "energy_above_hull_meV_per_atom": 62, "magnetic_order": "none"}, "notes_on_the_results": {"notes": ["The remaining notes are on the crystal's structure and ground state.", "The crystal lies 62 meV per atom above another structure of this formula, one built by analogy with a form of NdGaAl, in space group P-6m2."]}, "run_times": {"this_property": ["Our DFT code, r²SCAN single point with Bader charges (6 atoms, 672 k-points): 33 s on 4 vCPUs (Intel Xeon)."]}}